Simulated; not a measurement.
{"property": "how strain changes a point defect's energies", "host": "3C-SiC", "formula": "SiC", "defect": "P on a site of Si paired with a vacancy of C", "symbol": "P_Si–v_C", "method": "Plane-wave PAW DFT, in a supercell of 256 sites with one k-point away from Γ, Gaussian smearing of 0.01 eV and no symmetry, at 0 K and without vibrations, dispersion or spin–orbit coupling. Each charge starts from its own lowest site, structure and spin, which a search of many sites, rebonded shapes and random moves had found in r²SCAN and HSE06, without strain and with an older build. Other low shapes or spins were tried again here, and any that came lower was taken. HSE06 relaxed the atoms to 0.005 eV/Å without strain, and to 0.01 at each strain of the series. DD-r²SCAN and r²SCAN each moved the atoms again, without strain. Each method has its own lattice and elastic constants, and its cutoff's middle is 390 eV in HSE06, 450 eV in DD-r²SCAN and 450 eV in r²SCAN. DD-r²SCAN is a dielectric-dependent global hybrid on r²SCAN, whose 15.3% of exact exchange is the inverse of r²SCAN's optical permittivity. G₀W₀ gives only the slope of the host's gap, on r²SCAN's orbitals and lattice and among 6×6×6 k-points. Each relaxed cell was searched for lower electronic states, with an open shell's net spin held. A strained one starts from the unstrained structure and magnetic order, so another form may come lower under strain. Dipoles come from the stress less the perfect supercell's, averaged over the defect's own symmetry. Charged formation energies have Kumagai and Oba's correction, with r²SCAN's static permittivity and its slope in the strain. Their dipoles take the band edge's own slope, in place of the program's estimated offset.", "known_error": "Against measurements, and as a share of their mean size, HSE06 missed the volumes of 12 dopants in Si, Ge, GaAs and diamond by 20% on average, the pressure shifts of 16 levels in Si, Ge, GaAs and InP by 19%, and the traceless dipoles of 6 defects in Si and diamond by 26%, with every clear sign right. Most of those levels' shifts are largely the band's own. No other host was checked, and so no oxide or nitride.", "definitions": "Strain and stress are positive in tension. The conventional cell's a lies along x and its b in the plane of x and y, and tensors are listed as xx, yy, zz, yz, xz and xy. The elastic dipole is minus the formation energy's slope in the strain, with the atoms' chemical potentials fixed. The relaxation volume is that energy's slope in the pressure, where 1 Å³ is 6.24 meV/GPa. It's the crystal's change of volume at a fixed number of sites. An atom's listed neighbours are only its nearest, and may leave out bonds that are over about a tenth longer. So these volumes and the series leave out the new site that a vacancy's atom may take elsewhere, which its formation volume and enthalpy would include. A charged defect's values depend on where its electrons go, and have the Fermi level tied to the valence band's top unless they name the conduction band. Where a strain splits either edge, dipoles and slopes take its mean, while the series takes the highest valence state and the lowest conduction one. Under biaxial strain the crystal is a film on the named plane with a free face, and under uniaxial stress a bar along the named direction with free sides, both by linear elasticity. Slopes are for the printed orientation under each equivalent plane or direction. The series takes at each sign the one that lowers the energy most, as if the defect could turn. Each charge is oriented and turned by itself, so the difference of two charges' printed slopes needn't be a level's.", "notes": ["By the search it can also take the charge +3, at which it wasn't strained.", "At a biaxial strain of -2% in HSE06, the charge +1 may have changed its form, as an atom moved 0.21 Å and its energy is 24 meV lower than the stresses account for."], "host_crystal": {"space_group": "F-43m", "a_b_c_Å": {"HSE06": [4.349, 4.349, 4.349], "DD-r²SCAN": [4.344, 4.344, 4.344], "r²SCAN": [4.357, 4.357, 4.357]}, "volume_per_atom_Å3": {"HSE06": 10.28, "DD-r²SCAN": 10.25, "r²SCAN": 10.34}, "bulk_modulus_GPa": {"HSE06": 232, "DD-r²SCAN": 235, "r²SCAN": 226}, "elastic_constants_in_HSE06_GPa": {"C11": 416, "C12": 140, "C44": 259}, "band_gap_eV": {"HSE06": 2.22, "DD-r²SCAN": 2.6, "r²SCAN": 1.72}, "gap_under_pressure_meV_per_GPa": {"HSE06": -2.6, "DD-r²SCAN": -1.9, "r²SCAN": -2.8, "G₀W₀": -0.7}, "dipole_to_add_per_unit_charge_for_the_conduction_band_in_HSE06_eV": [-0.6, -0.6, -0.6, 0.0, 0.0, 0.0]}, "states": [{"charge": 2, "net_spin_μB": 1, "structure_in_HSE06": {"point_group_within_0.04_Å": "3m", "in_words": "One P has 3 C at 1.82 Å, and lies on a site of Si, which in the perfect crystal has 4 neighbours at a mean 1.88 Å. A site of C, which in the perfect crystal has 4 neighbours at a mean 1.88 Å, is empty, with 3 Si at 1.97 Å and 1 P at 1.99 Å from its middle. The largest moments, in μB, are 0.30 on P.", "nearest_atoms_Å": ["P 0.57 -0.57 0.57", "C 1.60 -1.60 -0.53", "C 1.60 0.53 1.60", "C -0.53 -1.60 1.60", "Si -1.73 1.73 0.53", "Si -1.73 -0.53 -1.73", "Si 0.53 1.73 -1.73"]}, "Bader_charges_and_volumes_in_HSE06": "P +1.66 e and 11.2 Å³; the perfect host's C -2.86 e and 16.3 Å³; the perfect host's Si +2.86 e and 4.3 Å³", "elastic_dipole_eV": {"HSE06": [-2.4, -2.4, -2.4, -4.9, 4.9, -4.9], "DD-r²SCAN": [-2.2, -2.2, -2.2, -4.9, 4.9, -4.9], "r²SCAN": [-1.6, -1.6, -1.6, -4.7, 4.7, -4.7]}, "relaxation_volume_Å3": {"HSE06": -1.7, "DD-r²SCAN": -1.5, "r²SCAN": -1.1}, "relaxation_volume_with_the_Fermi_level_at_the_conduction_band_Å3": {"HSE06": -2.5, "DD-r²SCAN": -2.1, "r²SCAN": -2.0}, "slopes_of_the_formation_energy": {"meV_per_%_of_biaxial_strain": {"(0 0 1), (0 1 0), (1 0 0)": {"HSE06": 32, "DD-r²SCAN": 30, "r²SCAN": 22}}, "meV_per_%_of_strain_under_uniaxial_stress": {"[1 1 0], [1 0 -1], [0 1 1]": {"HSE06": 63, "DD-r²SCAN": 62, "r²SCAN": 56}, "[1 -1 0], [0 1 -1], [1 0 1]": {"HSE06": -29, "DD-r²SCAN": -30, "r²SCAN": -33}}}}, {"charge": 1, "net_spin_μB": 0, "structure_in_HSE06": {"point_group_within_0.04_Å": "3m", "in_words": "One P has 3 C at 1.85 Å, and lies on a site of Si, which in the perfect crystal has 4 neighbours at a mean 1.88 Å. A site of C, which in the perfect crystal has 4 neighbours at a mean 1.88 Å, is empty, with 3 Si at 1.88 Å and 1 P at 1.95 Å from its middle.", "nearest_atoms_Å": ["P 0.56 0.56 -0.56", "C -0.50 1.64 -1.64", "C 1.64 -0.50 -1.64", "C 1.64 1.64 0.50", "Si 0.44 -1.68 1.68", "Si -1.68 -1.68 -0.44", "Si -1.68 0.44 1.68"]}, "Bader_charges_and_volumes_in_HSE06": "P +1.34 e and 12.0 Å³", "elastic_dipole_eV": {"HSE06": [-3.5, -3.5, -3.5, -9.0, -9.0, 9.0], "DD-r²SCAN": [-3.0, -3.0, -3.0, -9.2, -9.2, 9.2], "r²SCAN": [-2.5, -2.5, -2.5, -8.8, -8.8, 8.8]}, "relaxation_volume_Å3": {"HSE06": -2.4, "DD-r²SCAN": -2.1, "r²SCAN": -1.8}, "relaxation_volume_with_the_Fermi_level_at_the_conduction_band_Å3": {"HSE06": -2.8, "DD-r²SCAN": -2.4, "r²SCAN": -2.3}, "slopes_of_the_formation_energy": {"meV_per_%_of_biaxial_strain": {"(0 0 1), (0 1 0), (1 0 0)": {"HSE06": 46, "DD-r²SCAN": 41, "r²SCAN": 34}}, "meV_per_%_of_strain_under_uniaxial_stress": {"[1 1 0], [1 0 -1], [0 1 -1]": {"HSE06": -61, "DD-r²SCAN": -64, "r²SCAN": -65}, "[1 -1 0], [0 1 1], [1 0 1]": {"HSE06": 109, "DD-r²SCAN": 108, "r²SCAN": 101}}}}, {"charge": 0, "net_spin_μB": 1, "structure_in_HSE06": {"point_group_within_0.04_Å": "m", "in_words": "One P has 3 C at 1.85 to 1.86 Å, and lies on a site of Si, which in the perfect crystal has 4 neighbours at a mean 1.88 Å. A site of C, which in the perfect crystal has 4 neighbours at a mean 1.88 Å, is empty, with 2 Si at 1.74 to 1.75 Å, 1 P at 1.92 Å and 1 Si at 1.93 Å from its middle. The largest moments, in μB, are 0.32 on Si.", "nearest_atoms_Å": ["P 0.55 0.55 -0.56", "Si 0.35 -1.51 1.70", "Si -1.51 0.35 1.70", "C -0.49 1.63 -1.64", "C 1.63 -0.49 -1.64", "C 1.64 1.64 0.50", "Si -1.68 -1.68 -0.53"]}, "Bader_charges_and_volumes_in_HSE06": "P +1.34 e and 11.7 Å³", "elastic_dipole_eV": {"HSE06": [-5.8, -5.8, 1.8, -4.4, -4.4, 13.5], "DD-r²SCAN": [-5.5, -5.5, 2.5, -4.4, -4.4, 13.8], "r²SCAN": [-5.1, -5.1, 2.4, -4.4, -4.4, 13.2]}, "relaxation_volume_Å3": {"HSE06": -2.3, "DD-r²SCAN": -1.9, "r²SCAN": -1.9}, "slopes_of_the_formation_energy": {"meV_per_%_of_biaxial_strain": {"(0 0 1)": {"HSE06": 129, "DD-r²SCAN": 126, "r²SCAN": 118}, "(0 1 0), (1 0 0)": {"HSE06": 1, "DD-r²SCAN": -6, "r²SCAN": -5}}, "meV_per_%_of_strain_under_uniaxial_stress": {"[1 1 0]": {"HSE06": -59, "DD-r²SCAN": -63, "r²SCAN": -62}, "[1 -1 0]": {"HSE06": 196, "DD-r²SCAN": 197, "r²SCAN": 187}, "[1 0 -1], [0 1 -1]": {"HSE06": -41, "DD-r²SCAN": -44, "r²SCAN": -44}, "[0 1 1], [1 0 1]": {"HSE06": 42, "DD-r²SCAN": 38, "r²SCAN": 38}}}}], "levels": [{"transition": "(+2/+1)", "above_the_valence_band_eV": {"HSE06": 1.07, "DD-r²SCAN": 1.28, "r²SCAN": 0.78}, "growth_of_its_distance_from_the_valence_band_meV_per_GPa": {"HSE06": -4, "DD-r²SCAN": -4, "r²SCAN": -4}, "growth_of_its_distance_from_the_conduction_band_meV_per_GPa": {"HSE06": 2, "DD-r²SCAN": 2, "r²SCAN": 1}}, {"transition": "(+1/0)", "above_the_valence_band_eV": {"HSE06": 2.11, "DD-r²SCAN": 2.2, "r²SCAN": 1.68}, "growth_of_its_distance_from_the_valence_band_meV_per_GPa": {"HSE06": 1, "DD-r²SCAN": 1, "r²SCAN": 0}, "growth_of_its_distance_from_the_conduction_band_meV_per_GPa": {"HSE06": -3, "DD-r²SCAN": -3, "r²SCAN": -2}}], "agreement_of_the_methods": "Each of the defect's volumes and slopes has 3 methods. Of the 17 that aren't close to zero, they agree on every sign, and their range is a median 13% of the largest size. They agree on the order of the charges' volumes.", "series_in_HSE06": {"hydrostatic_pressure": {"volume_change_%": [-1.5, 0.0, 1.5], "pressure_GPa": [3.59, 0.0, -3.38], "band_gap_eV": [2.214, 2.224, 2.232], "charge_+2": {"change_in_formation_energy_meV": [-41, 0, 29], "the_same_at_the_conduction_band_meV": [-60, 0, 45], "mean_distance_from_P_to_its_3_nearest_C_Å": [1.807, 1.816, 1.826], "mean_distance_from_an_empty_site_of_C_to_its_neighbours_Å": [1.954, 1.975, 1.997]}, "charge_+1": {"change_in_formation_energy_meV": [-58, 0, 45], "the_same_at_the_conduction_band_meV": [-67, 0, 53], "mean_distance_from_P_to_its_3_nearest_C_Å": [1.842, 1.852, 1.862], "mean_distance_from_an_empty_site_of_C_to_its_neighbours_Å": [1.875, 1.896, 1.916]}, "charge_0": {"change_in_formation_energy_meV": [-56, 0, 43], "mean_distance_from_P_to_its_3_nearest_C_Å": [1.847, 1.857, 1.866], "mean_distance_from_an_empty_site_of_C_to_its_neighbours_Å": [1.815, 1.834, 1.852]}, "(+2/+1)_above_the_valence_band_eV": [1.053, 1.07, 1.086], "(+1/0)_above_the_valence_band_eV": [2.107, 2.105, 2.103]}, "biaxial_strain_on_(0 0 1)_unless_another_is_named": {"strain_%": [-2.0, -1.0, 0.0, 1.0, 2.0], "stress_GPa": [-9.89, -4.78, 0.0, 4.47, 8.65], "volume_change_per_unit_strain": 1.33, "band_gap_eV": [2.02, 2.123, 2.224, 2.052, 1.89], "rise_of_the_valence_top_beyond_its_mean_slope_meV": [89, 42, 0, 77, 153], "what_spin–orbit_coupling_would_add_to_that_rise_meV": [-1, -1, 0, -5, -6], "charge_+2": {"change_in_formation_energy_meV": [20, 32, 0, 168, 300], "the_same_at_the_conduction_band_meV": [-388, -170, 0, -176, -367], "mean_distance_from_P_to_its_3_nearest_C_Å": [1.801, 1.808, 1.816, 1.824, 1.834], "mean_distance_from_an_empty_site_of_C_to_its_neighbours_Å": [1.936, 1.956, 1.975, 1.994, 2.014]}, "charge_+1": {"change_in_formation_energy_meV": [-254, -40, 0, 102, 169], "the_same_at_the_conduction_band_meV": [-458, -140, 0, -70, -165], "mean_distance_from_P_to_its_3_nearest_C_Å": [1.829, 1.843, 1.852, 1.861, 1.869], "mean_distance_from_an_empty_site_of_C_to_its_neighbours_Å": [1.848, 1.876, 1.896, 1.914, 1.932]}, "charge_0": {"plane": ["(0 0 1)", "(0 0 1)", null, "(0 1 0)", "(0 1 0)"], "change_in_formation_energy_meV": [-346, -150, 0, -16, -58], "mean_distance_from_P_to_its_3_nearest_C_Å": [1.842, 1.85, 1.857, 1.866, 1.875], "mean_distance_from_an_empty_site_of_C_to_its_neighbours_Å": [1.804, 1.819, 1.834, 1.85, 1.867]}, "(+2/+1)_above_the_valence_band_eV": [0.797, 0.999, 1.07, 1.004, 0.939], "(+1/0)_above_the_valence_band_eV": [2.013, 1.994, 2.105, 1.987, 1.879]}, "uniaxial_stress_along_[1 1 0]_unless_another_is_named": {"strain_%": [-1.0, 0.0, 1.0], "stress_GPa": [-5.02, 0.0, 4.76], "volume_change_per_unit_strain": 0.7, "band_gap_eV": [2.122, 2.224, 2.128], "rise_of_the_valence_top_beyond_its_mean_slope_meV": [70, 0, 40], "what_spin–orbit_coupling_would_add_to_that_rise_meV": [-6, 0, -4], "charge_+2": {"direction": ["[1 1 0]", null, "[1 -1 0]"], "change_in_formation_energy_meV": [67, 0, 43], "the_same_at_the_conduction_band_meV": [-136, 0, -148], "mean_distance_from_P_to_its_3_nearest_C_Å": [1.808, 1.816, 1.817], "mean_distance_from_an_empty_site_of_C_to_its_neighbours_Å": [1.964, 1.975, 1.984]}, "charge_+1": {"direction": ["[1 -1 0]", null, "[1 1 0]"], "change_in_formation_energy_meV": [-51, 0, -31], "the_same_at_the_conduction_band_meV": [-153, 0, -127], "mean_distance_from_P_to_its_3_nearest_C_Å": [1.846, 1.852, 1.855], "mean_distance_from_an_empty_site_of_C_to_its_neighbours_Å": [1.886, 1.896, 1.905]}, "charge_0": {"direction": ["[1 -1 0]", null, "[1 1 0]"], "change_in_formation_energy_meV": [-204, 0, -71], "mean_distance_from_P_to_its_3_nearest_C_Å": [1.851, 1.857, 1.858], "mean_distance_from_an_empty_site_of_C_to_its_neighbours_Å": [1.828, 1.834, 1.843]}, "(+2/+1)_above_the_valence_band_eV": [0.952, 1.07, 0.997], "(+1/0)_above_the_valence_band_eV": [1.952, 2.105, 2.065]}}, "run_times": ["r²SCAN relaxation and search for lower states of the perfect supercell, in the DFT code (256 atoms): 128 s on 8 vCPUs (AMD EPYC).", "r²SCAN relaxation, in the DFT code, 7 runs (255 atoms): 181 to 973 s each on 8 vCPUs (AMD EPYC, Intel Xeon).", "HSE06 relaxation and search for lower states of the perfect supercell, in the DFT code (256 atoms): 32 s on one H200.", "HSE06 relaxation and search for lower states, in the DFT code, 4 runs (255 atoms): 674 to 2,048 s each on 16 vCPUs (AMD EPYC, AMD EPYC 9755, Intel Xeon, Intel Xeon 6975P-C).", "HSE06 relaxations and searches for lower states under strain of the perfect supercell, in the DFT code, 4 runs (256 atoms): 43 to 72 s each on one H200.", "HSE06 relaxations and searches for lower states under strain of the perfect supercell, in the DFT code (256 atoms): 48 s on one H100.", "HSE06 relaxations and searches for lower states under strain, in the DFT code, 3 runs (255 atoms): 4,386 to 5,910 s each on 16 vCPUs (AMD EPYC, Intel Xeon).", "DD-r²SCAN relaxation and search for lower states of the perfect supercell, in the DFT code (256 atoms): 35 s on one H200.", "DD-r²SCAN relaxation and search for lower states, in the DFT code, 3 runs (255 atoms): 664 to 1,330 s each on 16 vCPUs (AMD EPYC 9R45, Intel Xeon).", "r²SCAN relaxation and search for lower states, in the DFT code, 3 runs (255 atoms): 243 to 700 s each on 8 vCPUs (Intel Xeon)."]}